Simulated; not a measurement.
{"series": "A free film of polar orthorhombic (Pca2₁) Hf0.5Zr0.5O2 with (111) faces, 5 layers of cations thick, at its crystal's own lattice, with n × (HF taken up) on each face of the cell", "what_changes": "the number n", "about": "These values are gathered from the members' own records, and the series may have further members that aren't given here. A pair of members is compared in the methods that have both. The methods disagree on it if two put it in opposite orders, each by more than any stated margin, and it's otherwise too close to tell if one is within that margin. Signs are counted likewise. A percentage is null where the mean size is within the margin. Agreement between methods doesn't show that they're right.", "quantities": [{"quantity": "the film's energy over the compound's usual crystal, against free HF at 0 K, in meV per cation", "methods_and_checks": ["Single points, in VASP unless another code is named, on r²SCAN+rVV10 structures that the learned potential PET-MAD searched, at 0 K with static nuclei. One-shot HSE06 is HSE06's energy and levels on r²SCAN+rVV10's orbitals, without self-consistency. It hasn't been checked against measurements. A search with twice the effort, from another seed, found a lower form, by over 0.02 J/m², in 3 of 34 films with an ending or moved ions that keep their phase. The largest gain was 0.09 J/m², or 8% of their mean surface energy. The records give the forms so found, but a film with no such start may have missed as much."], "members": [{"member": "n = 1", "note": "Its faces have over 11 μC/cm² of uncancelled charge.", "r²SCAN+rVV10": 282.9, "r²SCAN": 238.9, "PBEsol": 230.5, "LDA": 248.4, "one-shot HSE06": 230.7}, {"member": "n = 4", "note": "Its faces have over 11 μC/cm² of uncancelled charge. Some of its molecules are on no cation, and its levels depend on how those are turned, so they aren't compared.", "r²SCAN+rVV10": -190.3, "r²SCAN": -201.0, "PBEsol": -173.5, "LDA": -253.5, "one-shot HSE06": -149.2}], "agreement": {"margin": 3.0, "all methods": {"on_each_member's_sign": {"agree": 2, "disagree": 0}, "on_each_pair's_order": {"agree": 1, "disagree": 0}}, "r²SCAN against r²SCAN+rVV10": {"on_each_member's_sign": {"agree": 2, "disagree": 0}, "on_each_pair's_order": {"agree": 1, "disagree": 0}, "mean_difference": -27.3, "mean_absolute_difference_as_percent_of_the_mean_size": 11.6, "mean_absolute_difference_in_changes_between_members_as_percent_of_their_mean_size": 7.0}, "PBEsol against r²SCAN+rVV10": {"on_each_member's_sign": {"agree": 2, "disagree": 0}, "on_each_pair's_order": {"agree": 1, "disagree": 0}, "mean_difference": -17.8, "mean_absolute_difference_as_percent_of_the_mean_size": 14.6, "mean_absolute_difference_in_changes_between_members_as_percent_of_their_mean_size": 14.6}, "LDA against r²SCAN+rVV10": {"on_each_member's_sign": {"agree": 2, "disagree": 0}, "on_each_pair's_order": {"agree": 1, "disagree": 0}, "mean_difference": -48.8, "mean_absolute_difference_as_percent_of_the_mean_size": 20.6, "mean_absolute_difference_in_changes_between_members_as_percent_of_their_mean_size": 6.1}, "one-shot HSE06 against r²SCAN+rVV10": {"on_each_member's_sign": {"agree": 2, "disagree": 0}, "on_each_pair's_order": {"agree": 1, "disagree": 0}, "mean_difference": -5.55, "mean_absolute_difference_as_percent_of_the_mean_size": 19.7, "mean_absolute_difference_in_changes_between_members_as_percent_of_their_mean_size": 19.7}}}, {"quantity": "the energy of the change from the bare film, against free HF at 0 K, in eV for each (HF taken up)", "methods_and_checks": ["Single points, in VASP unless another code is named, on r²SCAN+rVV10 structures that the learned potential PET-MAD searched, at 0 K with static nuclei. One-shot HSE06 is HSE06's energy and levels on r²SCAN+rVV10's orbitals, without self-consistency. It hasn't been checked against measurements. A search with twice the effort, from another seed, found a lower form, by over 0.02 J/m², in 3 of 34 films with an ending or moved ions that keep their phase. The largest gain was 0.09 J/m², or 8% of their mean surface energy. The records give the forms so found, but a film with no such start may have missed as much."], "members": [{"member": "n = 1", "note": "Its faces have over 11 μC/cm² of uncancelled charge.", "r²SCAN+rVV10": -2.268, "r²SCAN": -2.162, "PBEsol": -2.072, "LDA": -2.454, "one-shot HSE06": -2.023}, {"member": "n = 4", "note": "Its faces have over 11 μC/cm² of uncancelled charge. Some of its molecules are on no cation, and its levels depend on how those are turned, so they aren't compared.", "r²SCAN+rVV10": -1.75, "r²SCAN": -1.64, "PBEsol": -1.528, "LDA": -1.868, "one-shot HSE06": -1.456}], "agreement": {"margin": 0.03, "all methods": {"on_each_member's_sign": {"agree": 2, "disagree": 0}, "on_each_pair's_order": {"agree": 1, "disagree": 0}}, "r²SCAN against r²SCAN+rVV10": {"on_each_member's_sign": {"agree": 2, "disagree": 0}, "on_each_pair's_order": {"agree": 1, "disagree": 0}, "mean_difference": 0.108, "mean_absolute_difference_as_percent_of_the_mean_size": 5.4, "mean_absolute_difference_in_changes_between_members_as_percent_of_their_mean_size": 0.8}, "PBEsol against r²SCAN+rVV10": {"on_each_member's_sign": {"agree": 2, "disagree": 0}, "on_each_pair's_order": {"agree": 1, "disagree": 0}, "mean_difference": 0.209, "mean_absolute_difference_as_percent_of_the_mean_size": 10.4, "mean_absolute_difference_in_changes_between_members_as_percent_of_their_mean_size": 5.0}, "LDA against r²SCAN+rVV10": {"on_each_member's_sign": {"agree": 2, "disagree": 0}, "on_each_pair's_order": {"agree": 1, "disagree": 0}, "mean_difference": -0.152, "mean_absolute_difference_as_percent_of_the_mean_size": 7.6, "mean_absolute_difference_in_changes_between_members_as_percent_of_their_mean_size": 13.1}, "one-shot HSE06 against r²SCAN+rVV10": {"on_each_member's_sign": {"agree": 2, "disagree": 0}, "on_each_pair's_order": {"agree": 1, "disagree": 0}, "mean_difference": 0.269, "mean_absolute_difference_as_percent_of_the_mean_size": 13.4, "mean_absolute_difference_in_changes_between_members_as_percent_of_their_mean_size": 9.5}}}, {"quantity": "the polar shift in the film's middle, as a percentage of the crystal's", "methods_and_checks": ["Single points, in VASP unless another code is named, on r²SCAN+rVV10 structures that the learned potential PET-MAD searched, at 0 K with static nuclei. One-shot HSE06 is HSE06's energy and levels on r²SCAN+rVV10's orbitals, without self-consistency. It hasn't been checked against measurements. A search with twice the effort, from another seed, found a lower form, by over 0.02 J/m², in 3 of 34 films with an ending or moved ions that keep their phase. The largest gain was 0.09 J/m², or 8% of their mean surface energy. The records give the forms so found, but a film with no such start may have missed as much. With hydrogen on the faces, the levels depend on which of several nearly tied arrangements is lowest. In 33 of our first 94 watered films with several forms, those within 0.1 eV of each other differed by over 0.5 eV in the vacuum's step, and by up to 1.9 eV, or 30% of an ionisation energy."], "members": [{"member": "n = 1", "note": "Its faces have over 11 μC/cm² of uncancelled charge.", "r²SCAN+rVV10": 71.0}, {"member": "n = 4", "note": "Its faces have over 11 μC/cm² of uncancelled charge. Some of its molecules are on no cation, and its levels depend on how those are turned, so they aren't compared.", "r²SCAN+rVV10": 77.0}]}]}